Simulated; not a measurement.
{"property": "how strain changes a point defect's energies", "host": "anatase TiO2", "formula": "TiO2", "defect": "Sc on a site of Ti", "symbol": "Sc_Ti", "method": "Plane-wave PAW DFT, in a supercell of 162 sites with one k-point away from Γ, Gaussian smearing of 0.01 eV and no symmetry, at 0 K and without vibrations, dispersion or spin–orbit coupling. Each charge starts from its own lowest site, structure and spin, which a search of many sites, rebonded shapes and random moves had found in r²SCAN and HSE06, without strain. HSE06 relaxed the atoms to 0.005 eV/Å without strain, and to 0.01 at each strain of the series. DD-r²SCAN and r²SCAN each moved the atoms again, without strain. Each method has its own lattice and elastic constants, and its cutoff's middle is 510 eV in HSE06, 570 eV in DD-r²SCAN and 570 eV in r²SCAN. DD-r²SCAN is a dielectric-dependent global hybrid on r²SCAN, whose 16.6% of exact exchange is the inverse of r²SCAN's optical permittivity. Each relaxed cell was searched for lower electronic states. A strained one starts from the unstrained structure and magnetic order, so another form may come lower under strain. Dipoles come from the stress less the perfect supercell's, averaged over the defect's own symmetry. Charged formation energies have Kumagai and Oba's correction, with r²SCAN's static permittivity and its slope in the strain. Their dipoles take the band edge's own slope, in place of the program's estimated offset.", "known_error": "Against measurements, and as a share of their mean size, HSE06 missed the volumes of 12 dopants in Si, Ge, GaAs and diamond by 20% on average, the pressure shifts of 16 levels in Si, Ge, GaAs and InP by 19%, and the traceless dipoles of 6 defects in Si and diamond by 26%, with every clear sign right. Most of those levels' shifts are largely the band's own. No other host was checked, and so no oxide or nitride.", "definitions": "Strain and stress are positive in tension. The conventional cell's a lies along x and its b in the plane of x and y, and tensors are listed as xx, yy, zz, yz, xz and xy. The elastic dipole is minus the formation energy's slope in the strain, with the atoms' chemical potentials fixed. The relaxation volume is that energy's slope in the pressure, where 1 Å³ is 6.24 meV/GPa. It's the crystal's change of volume at a fixed number of sites. An atom's listed neighbours are only its nearest, and may leave out bonds that are over about a tenth longer. A charged defect's values depend on where its electrons go, and have the Fermi level tied to the valence band's top unless they name the conduction band. Where a strain splits either edge, dipoles and slopes take its mean, while the series takes the highest valence state and the lowest conduction one. Under biaxial strain the crystal is a film on the named plane with a free face, and under uniaxial stress a bar along the named direction with free sides, both by linear elasticity. The values hold only for the printed form and its copies under the host's symmetry. Any form on an unlike site or along an unlike bond wasn't strained, though it can lie close in energy and have slopes of the other sign.", "notes": ["This host's static permittivity grows quickly under tension, and its inverse is extrapolated linearly, so charged states' values there are less sure.", "By the search it can also take the charge 0 and +1, at which it wasn't strained."], "host_crystal": {"space_group": "I4_1/amd", "a_b_c_Å": {"HSE06": [3.759, 3.759, 9.586], "DD-r²SCAN": [3.758, 3.758, 9.541], "r²SCAN": [3.777, 3.777, 9.581]}, "volume_per_atom_Å3": {"HSE06": 11.29, "DD-r²SCAN": 11.23, "r²SCAN": 11.39}, "bulk_modulus_GPa": {"HSE06": 201, "DD-r²SCAN": 204, "r²SCAN": 189}, "elastic_constants_in_HSE06_GPa": {"C11": 371, "C12": 164, "C13": 159, "C33": 227, "C44": 53, "C66": 67}, "band_gap_eV": {"HSE06": 3.71, "DD-r²SCAN": 4.0, "r²SCAN": 2.52}, "gap_under_pressure_meV_per_GPa": {"HSE06": -1.3, "DD-r²SCAN": -1.5, "r²SCAN": -3.4}, "dipole_to_add_per_unit_charge_for_the_conduction_band_in_HSE06_eV": [3.4, 3.4, -2.6, 0.0, 0.0, 0.0]}, "states": [{"charge": -1, "net_spin_μB": 0, "structure_in_HSE06": {"point_group_within_0.1_Å": "-42m", "in_words": "One Sc has 6 O at 2.02 to 2.11 Å, and lies on a site of Ti, which in the perfect crystal has 6 neighbours at a mean 1.94 Å.", "nearest_atoms_Å": ["Sc 0.00 0.00 0.00", "O 1.96 0.00 0.49", "O 0.00 -1.96 -0.49", "O -1.97 0.00 0.49", "O 0.00 1.97 -0.49", "O 0.00 0.00 -2.11", "O 0.00 0.00 2.11"]}, "Bader_charges_and_volumes_in_HSE06": "Sc +2.16 e and 8.0 Å³; the perfect host's O -1.23 e and 13.6 Å³; the perfect host's Ti +2.45 e and 6.8 Å³", "elastic_dipole_eV": {"HSE06": [10.5, 10.5, 6.7, 0.0, 0.0, 0.0], "DD-r²SCAN": [10.5, 10.5, 6.7, 0.0, 0.0, 0.0], "r²SCAN": [9.7, 9.7, 5.8, 0.0, 0.0, 0.0]}, "relaxation_volume_Å3": {"HSE06": 6.5, "DD-r²SCAN": 6.4, "r²SCAN": 6.1}, "relaxation_volume_with_the_Fermi_level_at_the_conduction_band_Å3": {"HSE06": 6.7, "DD-r²SCAN": 6.6, "r²SCAN": 6.6}, "slopes_of_the_formation_energy": {"meV_per_%_of_biaxial_strain": {"(0 0 1)": {"HSE06": -116, "DD-r²SCAN": -117, "r²SCAN": -110}}, "meV_per_%_of_strain_under_uniaxial_stress": {"[1 0 0]": {"HSE06": -46, "DD-r²SCAN": -47, "r²SCAN": -44}}}}], "agreement_of_the_methods": "Each of the defect's volumes and slopes has 3 methods. Of the 4 that aren't close to zero, they agree on every sign, and their range is a median 6% of the largest size.", "series_in_HSE06": {"hydrostatic_pressure": {"volume_change_%": [-1.5, 0.0, 1.5], "pressure_GPa": [3.09, 0.0, -2.93], "band_gap_eV": [3.703, 3.708, 3.711], "charge_-1": {"change_in_formation_energy_meV": [123, 0, -124], "mean_distance_from_Sc_to_its_6_nearest_O_Å": [2.042, 2.053, 2.063]}}, "biaxial_strain_on_(0 0 1)": {"strain_%": [-2.0, -1.0, 0.0, 1.0, 2.0], "stress_GPa": [-6.25, -3.12, 0.0, 3.17, 6.36], "volume_change_per_unit_strain": 0.6, "band_gap_eV": [3.934, 3.819, 3.708, 3.61, 3.522], "rise_of_the_valence_top_beyond_its_mean_slope_meV": [-16, -7, 0, -5, -17], "charge_-1": {"change_in_formation_energy_meV": [251, 123, 0, -110, -211], "mean_distance_from_Sc_to_its_6_nearest_O_Å": [2.042, 2.047, 2.053, 2.058, 2.064]}}, "uniaxial_stress_along_[1 0 0]": {"strain_%": [-1.0, 0.0, 1.0], "stress_GPa": [-2.52, 0.0, 2.47], "volume_change_per_unit_strain": 0.24, "band_gap_eV": [3.755, 3.708, 3.671], "rise_of_the_valence_top_beyond_its_mean_slope_meV": [-5, 0, -3], "charge_-1": {"change_in_formation_energy_meV": [53, 0, -41], "mean_distance_from_Sc_to_its_6_nearest_O_Å": [2.05, 2.053, 2.055]}}}, "run_times": ["HSE06 relaxation and search for lower states of the perfect supercell, in the DFT code (162 atoms): 39 s on one H200.", "HSE06 relaxation and search for lower states, in the DFT code (162 atoms): 41 s on one H100.", "HSE06 relaxations and searches for lower states under strain of the perfect supercell, in the DFT code, 3 runs (162 atoms): 61 to 113 s each on one H200.", "HSE06 relaxations and searches for lower states under strain, in the DFT code (162 atoms): 241 s on one H100.", "DD-r²SCAN relaxation and search for lower states of the perfect supercell, in the DFT code (162 atoms): 51 s on one H200.", "DD-r²SCAN relaxation and search for lower states, in the DFT code (162 atoms): 61 s on one H100.", "r²SCAN relaxation and search for lower states of the perfect supercell, in the DFT code (162 atoms): 199 s on 8 vCPUs (AMD EPYC).", "r²SCAN relaxation and search for lower states, in the DFT code (162 atoms): 346 s on 8 vCPUs (Intel Xeon)."]}